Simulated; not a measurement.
{"series": "Adsorption of trimethylsilyl compounds, Me3SiX, on fluorinated bixbyite Y₂O₃(111), with 3.1 bridging F per nm²", "what_changes": "the group X", "about": "These values are gathered from the members' own records, and the series may have further members that aren't given here. A pair of members is compared in the methods that have both. The methods disagree on it if two put it in opposite orders, each by more than any stated margin, and it's otherwise too close to tell if one is within that margin. Signs are counted likewise. A percentage is null where the mean size is within the margin. Agreement between methods doesn't show that they're right.", "quantities": [{"quantity": "adsorption energy, in eV", "methods_and_checks": ["Plane-wave PAW DFT, with one adsorbate in a periodic slab's cell. A learned potential proposed the poses, r²SCAN+rVV10 relaxed the best, and the other functionals took its lowest structure, which they relaxed again on metals and left as it was elsewhere, so another form may be lower in them. Each value is for the lowest structure found in which the adsorbate stays whole, counted from the clean slab and the free adsorbate, and is negative for binding. A member that reacted in every start, or in effect in its lowest structure, is missing. Reactions weren't searched for and no barrier was calculated, so a member with no remark on a lower product may be only metastable too. Members can also differ in their cell, as each one's coverage shows, and unlike surfaces in their slab's thickness and in how fully they're ended."], "members": [{"member": "SiHMe3", "note": "0.5 per nm²; H partly bonded to the surface's Y at 2.70 Å; its class is unchecked against measurements", "r²SCAN+rVV10": -0.88, "rev-vdW-DF2": -0.75, "RPBE-D3": -0.85, "HSE06-D3": -1.14, "ωB97M-V": -0.9}, {"member": "SiMe4", "note": "0.5 per nm²; C bonded to the surface's Y at 3.05 Å; its class is unchecked against measurements", "r²SCAN+rVV10": -0.69, "rev-vdW-DF2": -0.57, "RPBE-D3": -0.66, "HSE06-D3": -0.91, "ωB97M-V": -0.71}, {"member": "SiMe3Cl", "note": "0.5 per nm²; Cl bonded to the surface's Y at 3.12 Å; the search also met a lower product of a reaction, at -2.12 eV in r²SCAN+rVV10; its class is unchecked against measurements", "r²SCAN+rVV10": -0.92, "rev-vdW-DF2": -0.82, "RPBE-D3": -0.85, "HSE06-D3": -1.14, "ωB97M-V": -0.95}, {"member": "SiMe3(NMe2)", "note": "0.5 per nm²; N bonded to the surface's Y at 2.81 Å; its class is unchecked against measurements", "r²SCAN+rVV10": -1.21, "rev-vdW-DF2": -1.01, "RPBE-D3": -1.14, "HSE06-D3": -1.4, "ωB97M-V": -1.28}, {"member": "SiMe3(NHSiMe3)", "note": "0.5 per nm²; C bonded to the surface's Y at 2.86 Å; its class is unchecked against measurements", "r²SCAN+rVV10": -1.17, "rev-vdW-DF2": -0.92, "RPBE-D3": -1.04, "HSE06-D3": -1.46, "ωB97M-V": -1.25}], "agreement": {"margin": 0.05, "all methods": {"on_each_member's_sign": {"agree": 5, "disagree": 0}, "on_each_pair's_order": {"agree": 8, "disagree": 1, "too_close_to_tell": 1}}, "rev-vdW-DF2 against r²SCAN+rVV10": {"on_each_member's_sign": {"agree": 5, "disagree": 0}, "on_each_pair's_order": {"agree": 8, "disagree": 0, "too_close_to_tell": 2}, "mean_difference": 0.16, "mean_absolute_difference_as_percent_of_the_mean_size": 16.4, "mean_absolute_difference_in_changes_between_members_as_percent_of_their_mean_size": 28.6}, "RPBE-D3 against r²SCAN+rVV10": {"on_each_member's_sign": {"agree": 5, "disagree": 0}, "on_each_pair's_order": {"agree": 8, "disagree": 0, "too_close_to_tell": 2}, "mean_difference": 0.066, "mean_absolute_difference_as_percent_of_the_mean_size": 6.8, "mean_absolute_difference_in_changes_between_members_as_percent_of_their_mean_size": 18.0}, "HSE06-D3 against r²SCAN+rVV10": {"on_each_member's_sign": {"agree": 5, "disagree": 0}, "on_each_pair's_order": {"agree": 8, "disagree": 0, "too_close_to_tell": 2}, "mean_difference": -0.236, "mean_absolute_difference_as_percent_of_the_mean_size": 24.2, "mean_absolute_difference_in_changes_between_members_as_percent_of_their_mean_size": 18.0}, "ωB97M-V against r²SCAN+rVV10": {"on_each_member's_sign": {"agree": 5, "disagree": 0}, "on_each_pair's_order": {"agree": 8, "disagree": 0, "too_close_to_tell": 2}, "mean_difference": -0.044, "mean_absolute_difference_as_percent_of_the_mean_size": 4.5, "mean_absolute_difference_in_changes_between_members_as_percent_of_their_mean_size": 12.8}}}]}